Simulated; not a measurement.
{"film": "amorphous InGaZnO₄ of low density (5.53 g/cm³)", "defect": "an added O₂ molecule", "series": "O₂ molecules in amorphous InGaZnO₄ of low density (5.53 g/cm³), from site to site", "method": "Plane-wave PAW DFT in our DFT code, at the one k-point (¼, ¼, ¼) and at the film's own fixed lattice. r²SCAN found the structures, with the middle of a smooth cutoff at 330 eV in the searches and then at 540 eV. HSE06, DD-PBE0 and HISS are single points at those structures, at 510 eV. DD-PBE0 has 1/ε∞ = 0.292 of exact exchange, by the film's calculated ε∞, and HISS is a double range-separated hybrid. An even number of electrons was relaxed without spin, and then tested for a lower magnetic state in r²SCAN, but not in the hybrids. \"HSE06, relaxed\" is no single point, but has each structure converged again in HSE06. At each charge DFT relaxed starting structures about the site. Where a first round of those gave a form of the wanted sort, with an even number of electrons, a learned potential proposed more. The lowest form of that sort was taken, which needn't be the lowest in the cell. Where hops were searched, it then settled, step by step, into any lower minimum that it reaches with its charge kept, either over less than 0.2 eV or, if that minimum is no hop away, by a way no higher than its lowest hop. The film wasn't annealed about it. The two added O stay bonded: as a molecule at 0, a superoxide at −1 and a peroxide at −2. Unlike other even forms, the molecule was relaxed with spin, as a triplet, and has to keep at least 1.4 of its spin of 2 on its own atoms. Two separate added O may lie lower, and so may the charge −4, as two oxide ions. The first starts lay within about 3.5 Å of the chosen O, and were followed wherever they relaxed to. No dispersion correction was added, which would lower a molecule's energy in the film. Its turning and rattling are treated as harmonic vibrations, which is crude in a wide void. A hop moves the defect by over 1.5 Å, or changes which anions are bonded to each other. It keeps its charge all the way, and in r²SCAN has a barrier back of at least 0.15 eV. Ways on which the charge leaves for a band weren't aimed at, and don't count. A hop may only cross the void that it's in, and leaving that can take several times as much, so the lowest doesn't show how mobile it is. It starts beside its cell's widest void, so the barriers to leaving that are probably higher than those between narrower places. Only the triplet's moves to other voids were aimed at, and at most sites only to those in which the molecule has at least 1.6 of its spin. That shuts out narrow voids, and any where it shares its spin with the film's O. A way counts if it keeps 1.4 at every minimum, though it may have less at a saddle. Splitting, or bonding to the film's O as a singlet, may be easier. A hop's barrier is r²SCAN's highest saddle over the start, with no zero-point energy or correction for images. Where it has several, those within 0.1 eV of that one were tested too, and some lower ones, as where its prefactor is large. Its rate adds the waiting time over any of them that lengthens the wait by a quarter or more in some method. An untested one may still be the slowest. A rate is along that one way, and counts no time in any minimum but the start. A hop's end may fall further. A single hop may be undone, so these aren't the activation energies of diffusion. Climbing-image nudged elastic bands (NEBs) ran towards the likeliest neighbouring minima. A saddle was sought at each hump, and any that converged was relaxed down both sides, until saddles, or NEBs with no hump, joined the two ends, or a few rounds had run. The lowest hops found are given, with each sort of end in turn. Rates are from harmonic transition-state theory with quantum modes and no thermal expansion, times Skodje and Truhlar's tunnelling factor for a parabolic barrier. A prefactor is one saddle's rate divided by exp(−barrier/kT), so it includes the zero-point energy, which the barrier leaves out. Every method's rate has r²SCAN's prefactor, in which any other mode within 15 cm⁻¹ of zero counts as 15. The modes are the whole cell's, at the lower cutoff. Structures and charges are r²SCAN's. A way that was still unjoined after a few rounds of NEBs was dropped, unless those put it under every joined hop, in which case more were run. In, Ga and Zn count as bonded to O, F or N within 2.65, 2.35 and 2.5 Å, and to Cl within 0.35 more. Two anions are bonded within 2.1 Å, or 2.3 with Cl. A metal's count of O leaves out an added O₂. Its bond to O is broken or made if it passes that length by 0.15 Å on both sides.", "film's_making": "The film is modelled by 8 cubic, periodic and stoichiometric cells of 168 atoms, with no surface and no hydrogen of their own. A learned potential cooled each from a melt, at 10 K/ps from 1,900 to 700 K, in a swollen box that it then released, which left it less dense, with wider voids. r²SCAN relaxed the cells to zero pressure, though a cube keeps a shear stress of about 1 GPa, and aged them: it put a vacancy (neutral, and +2) or a proton at each O, or a hydride beside each metal atom, relaxed, undid that and relaxed again, and kept any form that was over 0.04 eV lower with no O–O or metal–metal bond. A wider search can still find lower ones. A sputtered or ALD film isn't made so, and its structure may differ.", "known_errors": "At 14 sites of seven such defects in two compositions, r²SCAN's search was repeated with about twice the starts and paths. Two, of F and Cl in an O's place, found lower starts and hadn't ended. Of the others' 14 lowest barriers, eight stayed within 0.05 eV, and six fell, by 3 to 23%, so a lower hop is often missed. Converged again in cells four times as large, in r²SCAN at the lower cutoff, 13 barriers moved by 0.06 eV (root mean square; 4% of their mean), and one of them by about 20%. Another, which moves 26 atoms, didn't converge there. At the same structures, 94 r²SCAN barriers, none of them O₂'s, differed in VASP by 0.05 eV (root mean square; 4% of their mean), and the oxide ion's by 9%. Against the RPA at the same structures, 131 barriers of F, Cl, N₂ and the oxide ion differed by 8% in r²SCAN, 4% in HSE06, 5% in DD-PBE0 and 14% in HISS (root mean squares, over their mean of 1.3 eV). These defects' prefactors weren't tested, and nor was the harmonic approximation.", "lab_check": "We know of no measured barrier or rate that is surely this defect's, so these values are unchecked.", "cell": {"atoms": "In24 Ga24 Zn24 O96", "side_Å": 13.16, "film's_density_g/cm³": 5.53}, "site": "cell 4, site 140, an O that was chosen beside its cell's widest void", "charges": [{"charge": "0", "start": {"it_is": "a triplet O₂ molecule", "bonds": ["O–O at 1.212 Å"], "its_anions": [{"atom": "O", "its_metals_(and_how_many_O_each_has)": "none", "Bader_charge_e": -0.09, "spin": 0.88}, {"atom": "O", "its_metals_(and_how_many_O_each_has)": "none", "Bader_charge_e": -0.01, "spin": 0.96}]}, "other_charges'_lowest_forms,_with_electrons_at_the_conduction_edge": {"−1": {"away_Å": 0.4, "over_this_start,_with_that_move_but_no_barrier_eV": {"r²SCAN": -0.85, "HSE06": -1.1, "DD-PBE0": -1.58, "HISS": -1.59, "HSE06, relaxed": -1.12}}, "−2": {"away_Å": 0.7, "over_this_start,_with_that_move_but_no_barrier_eV": {"r²SCAN": -1.08, "HSE06": -1.45, "DD-PBE0": -2.36, "HISS": -2.22, "HSE06, relaxed": -1.51}}}, "search": "12 relaxations at neighbouring places, 11 NEBs and 8 saddles, some of which may be the same", "hops": [{"hop": "O₂ moves to another place", "its_move_Å": 6.17, "saddles_on_the_way": 3, "film's_change": {"furthest_move": "O by 6.27 Å", "move_over_0.5_Å": "10 O, 5 Zn and 1 Ga", "bonds_broken": "2 In–O, 1 Ga–O and 5 Zn–O", "bonds_made": "1 In–O, 1 Ga–O and 5 Zn–O"}, "saddle": {"its_unstable_mode_moves_most": "O", "bonds": ["O–O at 1.233 Å"], "its_anions": [{"atom": "O", "its_metals_(and_how_many_O_each_has)": "In at 2.42 Å (4 O), Zn at 2.44 Å (4 O)", "Bader_charge_e": -0.19, "spin": 0.77}, {"atom": "O", "its_metals_(and_how_many_O_each_has)": "none", "Bader_charge_e": -0.07, "spin": 0.89}], "atoms_within_3.5_Å_of_the_moving_O_xyz": "O 0.00 0.00 0.00; O 0.91 0.12 -0.82; O 2.26 0.09 1.28; O -0.87 -2.07 -1.51; O -1.09 0.80 2.38; In -0.50 -0.48 -2.70; O 0.07 -2.26 1.64; O -0.06 2.75 0.51; Zn -1.86 1.94 0.92; In 1.23 1.74 1.90; O -0.66 1.54 -2.39; Zn 0.35 -2.92 -0.26; Zn -1.57 -1.23 2.25; Zn 2.98 -0.95 -0.08; Zn 0.47 2.80 -1.37; O -2.93 1.15 -0.47; Zn 1.60 -1.24 2.45", "imaginary_wavenumber_cm⁻¹": 74}, "end": {"it_is": "a triplet O₂ molecule", "bonds": ["O–O at 1.223 Å"], "its_anions": [{"atom": "O", "its_metals_(and_how_many_O_each_has)": "none", "Bader_charge_e": -0.07, "spin": 0.9}, {"atom": "O", "its_metals_(and_how_many_O_each_has)": "Zn at 2.20 Å (4 O)", "Bader_charge_e": -0.12, "spin": 0.81}]}, "end_over_the_start_eV": {"r²SCAN": 1.27, "HSE06": 1.46, "DD-PBE0": 1.51, "HISS": 1.69}, "barrier_eV": {"r²SCAN": 2.48, "HSE06": 2.7, "DD-PBE0": 2.74, "HISS": 2.86}, "barrier's_range_across_methods": {"eV": 0.38, "percent_of_their_mean": 14}, "zero-point_change_eV": 0.01, "other_saddles_that_slow_it": [{"over_r²SCAN's_highest_eV": {"r²SCAN": -0.05, "HSE06": -0.06, "DD-PBE0": -0.05, "HISS": -0.01}, "imaginary_wavenumber_cm⁻¹": 70, "zero-point_change_eV": 0.02, "prefactor_THz": {"100 °C": 1.0, "250 °C": 1.1, "400 °C": 1.1}}], "rates": {"100 °C": {"prefactor_THz": 1.5, "log10_of_the_rate_per_second": {"r²SCAN": -21.5, "HSE06": -24.4, "DD-PBE0": -24.9, "HISS": -26.8}, "range_in_decades": 5.3}, "250 °C": {"prefactor_THz": 1.6, "log10_of_the_rate_per_second": {"r²SCAN": -11.9, "HSE06": -14.0, "DD-PBE0": -14.3, "HISS": -15.7}, "range_in_decades": 3.8}, "400 °C": {"prefactor_THz": 1.6, "log10_of_the_rate_per_second": {"r²SCAN": -6.6, "HSE06": -8.2, "DD-PBE0": -8.5, "HISS": -9.6}, "range_in_decades": 2.9}}, "notes": ["At the saddle, a run in relaxed HSE06 failed.", "At the end, relaxing in HSE06 led to another structure, with a move of 1.5 Å, so that has no value.", "Its rates count the other saddle given too, while the barrier and the prefactor beside them are those of r²SCAN's highest alone. A height over it is from single points at both saddles, as the search left them, with spin.", "Much of the cell rearranges on the way, so its barrier and prefactor may depend strongly on the cell's size."]}], "notes": ["r²SCAN's search found a way at about 1.50 eV on which its charge or spin doesn't stay in place, and which isn't counted.", "In r²SCAN, HSE06, DD-PBE0, HISS and relaxed HSE06, another charge's lowest form lies under the top of every hop that was found, so it may sooner change its charge in a film that has free electrons. Doing so in place may take more."]}], "note_on_the_runs": "A run of rough relaxations has up to four, with the time of all and the steps of the longest.", "run_times": ["rough r²SCAN relaxations of a search, in our DFT code, 3 runs (170 atoms): 1,884 to 2,990 s each on 8 vCPUs (Intel Xeon).", "rough r²SCAN bands, with their saddles and descents, in our DFT code, 11 runs (170 atoms): 904 to 15,217 s each on 8 vCPUs (AMD EPYC, AMD EPYC 9755, Intel Xeon).", "r²SCAN saddle search and single point, in our DFT code (170 atoms): 601 s on 16 vCPUs (AMD EPYC).", "single points in HSE06, DD-PBE0, HISS, with the search for lower states, in our DFT code, 2 runs (170 atoms): 172 to 340 s each on one H100.", "r²SCAN relaxation and single point, in our DFT code (170 atoms): 371 s on 16 vCPUs (AMD EPYC).", "HSE06 relaxation and single point, in our DFT code (170 atoms): 69 s on one H100.", "the whole cell's rough r²SCAN force constants, by finite differences, in our DFT code, 3 runs (170 atoms): 333 to 361 s each on one H100.", "single points in r²SCAN, HSE06, DD-PBE0, HISS, with the search for lower states, in our DFT code, 4 runs (170 atoms): 301 to 410 s each on one H100."]}